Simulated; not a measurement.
{"material": "I4₁md TaAs(001) on P4/nmm TmOI(001)", "family": "metals on semiconductors and insulators", "design": {"substrate": "TmOI", "film": "TaAs", "fit": 1}, "method": "One abrupt interface between two stoichiometric slabs in vacuum, at 0 K, with the film strained to the substrate. The bulk runs that line the slabs up are on that build too, but HSE06's edges are from an earlier one, and keep the places that they have there against the middle of r²SCAN+rVV10's gap. Indices are on the axes of each space group's standard setting. Each crystal was relaxed beforehand in r²SCAN+rVV10 in VASP. The learned potential PET-MAD ranked its faces and endings, and with D3 chose the arrangement, and but for magnetic metals and some other magnets set the film's thinning and inner displacements and each slab's far face, which DFT holds as they are. On earlier builds of our DFT code (PAW, 480 eV, dipole correction), r²SCAN+rVV10 first relaxed up to 6 Å on each side of the interface, and the same atoms of each slab alone, for up to three pairs of endings. The reported pair is the one that then had the highest work of separation less the cost of its two cuts, which is the potential's less what the bare slabs gain in DFT. The (001) of TaAs is cut with its metal outermost. Wherever its bare slab's outer plane isn't yet wholly of As, the method starts that slab again with its outer bilayer slid and turned over, so that each Ta lies over an atom of As in the next bilayer, and each As over one of Ta. The film is then joined to the substrate again. PET-MAD, with D3, tries 48 placings of the two relaxed slabs as rigid bodies, and r²SCAN+rVV10 relaxes the best. That cell ends 1.75 J/m² below the first, so it's reported, and its positions from the learned potential are that placing's. In the reported joined cell, TaAs's outer plane is wholly of As. The other bare slab is the search's own, and may not be its lowest. Band edges are those of the unstrained bulk crystals in HSE06, plus any spin–orbit shift, lined up by the atoms' potentials in each slab's middle, and followed to the interface along any field there. The spin–orbit shifts of TmOI are from r²SCAN in VASP.", "check_against_measurements": {"summary": "The barriers were compared with published measurements on 249 pairs, whatever face was measured and with a pair's two barriers related by its measured gap, and were 0.45 eV off for electrons and 0.53 for holes (root mean square), with the largest misses on wide gaps. Their differences between two substrates under one metal beat predicting none, though for electrons only narrowly without the gaps of over 5 eV, but those between two metals on one substrate didn't: they were 0.44 eV off against 0.38, though 70% of those measured at 0.2 eV or more had the right sign. The works were compared with those of 62 pairs, mostly from liquid drops on ceramics or glass and then raised by 28% (the median by which the solid metals' calculated surface energies exceed their liquids' measured surface tensions), and were 0.76 J/m² too high on average, most of all on nitrides, SiC and diamond, and their differences were worse than predicting none (1.04 against 0.54 J/m²). The dipole is unchecked. Where two metals' barriers were calculated to differ by 0.65 eV or more, the measured difference was typically a third of that, so a ranking of metals is the calculation's, and may not hold in real contacts. The 25 electron barriers that were calculated at 0.6 eV or less, with 1.5 eV or more for holes, were 0.5 eV too low on average. About a fifth of the library was added after this comparison: most of its magnets, ordered alloys and semimetals, every crystal of over 24 atoms, and those with Pr, Nd or a noble gas. Eleven electron barriers with those metals, seven of them Cr's, were then 0.77 eV off, or 0.43 without Cr on BN, which was 2.2 eV too low. Three more were stopped unfinished.", "properties": {"electron barrier": {"bar": "missed, with an error in a change of substrate of 0.63 eV, against a bar of 0.40 and 1.31 for predicting no change", "least_change_taken_as_resolved": "0.65 eV"}, "hole barrier": {"bar": "missed, with an error in a change of substrate of 0.80 eV, against a bar of 0.40 and 1.71 for predicting no change", "least_change_taken_as_resolved": "0.8 eV"}}, "failed": {"a barrier's change between two metals on one substrate": "an error of 0.44 eV, against a bar of 0.40 and 0.38 for predicting no change", "work of separation": "an error in a change of 1.04 J/m², against a bar of 0.45 and 0.54 for predicting no change"}}, "known_limit": "Against measurements of liquid metals on crystals with a gap, this method's works of separation did worse than predicting no change. They are those of ideal, clean faces, and can be many times the measured ones, above all on diamond, SiC and nitrides.", "warnings": ["Nothing tests how far the two crystals would react in time, or whether this interface could be grown. Other faces, endings or oxygen contents can give very different values."], "caution": "Some of these results are doubtful; see the notes after them.", "substrate": {"formula": "TmOI", "space_group": "P4/nmm", "lattice_lengths_A": null, "face": "(001)", "cells_in_the_ending": 1, "outer_planes_before_relaxing": "I, Tm at 1.9 Å, O₂ at 3.0 Å", "on_the_relaxed_bare_face": "each element's outermost atom lies at a depth of 0.0 Å for I, 1.9 Å for Tm and 3.0 Å for O", "hse06_gap_eV": 4.01, "r2scan_rvv10_gap_without_spin_orbit_coupling_eV": 3.69, "spin_orbit_coupling_included": true, "bare_ionisation_energy_eV": 6.45, "bare_electron_affinity_eV": 2.45}, "film": {"formula": "TaAs", "space_group": "I4_1md", "lattice_lengths_A": [3.437, 3.437, 11.67], "face": "(001)", "cells_in_the_ending": 1, "outer_planes_before_relaxing": "Ta, As at 1.0 Å, Ta at 2.9 Å", "on_the_relaxed_bare_face": "each element's outermost atom lies at a depth of 0.0 Å for As and 1.1 Å for Ta", "note": "The lattice lengths are the unstrained crystal's, and the bare levels the strained film's.", "bare_work_function_eV": 4.36}, "fit": null, "values": {"electron_barrier_eV": 1.8, "hole_barrier_eV": 2.21, "work_of_separation_J_per_m2": 0.31, "shortest_distance_across_A": 3.66, "interface_dipole_eV": 0.12}, "standard_errors": {}, "definitions": {"electron_barrier_eV": "The substrate's conduction edge less the Fermi level.", "hole_barrier_eV": "The Fermi level less the substrate's valence edge.", "work_of_separation_J_per_m2": "The energy to part the interface into two relaxed slabs, with the film still strained.", "shortest_distance_across_A": "The shortest distance between an atom of the substrate and one of the film.", "interface_dipole_eV": "How far joining raises the film's levels against the substrate's, from where a common vacuum level puts them."}, "search": ["the learned potential PET-MAD, with D3's dispersion, relaxed 32 placings, and has a work of separation of 0.97 J/m² for the first joined cell, against its own bare slabs", "TmOI ends, before relaxing and in one cell of its face, in I, Tm at 1.9 Å, O₂ at 3.0 Å", "TaAs ends, before relaxing and in one cell of its face, in Ta, As at 1.0 Å, Ta at 2.9 Å", "the potential has no spin, and was given Y in place of Tm"], "other_endings": [], "bonding": "shortest distance across 3.66 Å (As–I, the film's atom first); contacts within 1.17 times their covalent radii and 0.7 Å of both atoms' shortest: none", "structure": {"cell_A": [[7.705, 0.0, 0.0], [0.0, 7.705, 0.0], [0.0, 0.0, 43.2]], "symbols": "I Tm O O Tm I I Tm O O Tm I I Tm O O Tm I I Tm O O Tm I I Tm O O Tm I I Tm O O Tm I I Tm O O Tm I I Tm O O Tm I As Ta As Ta As Ta As Ta As Ta As Ta As Ta As Ta As Ta As Ta As Ta As Ta As Ta As Ta As Ta As Ta As Ta As Ta As Ta As Ta", "substrate_atoms": 48, "positions_from_the_learned_potential_A": [[1.93, 7.7, 7.43], [0.0, 1.92, 9.35], [0.0, 7.7, 10.46], [1.93, 1.92, 10.46], [1.93, 0.0, 11.58], [0.0, 1.93, 13.47], [1.93, 0.0, 16.71], [7.7, 1.93, 18.6], [7.7, 7.71, 19.66], [1.92, 1.93, 19.66], [1.93, 0.0, 20.72], [7.7, 1.92, 22.61], [1.93, 3.85, 7.43], [0.0, 5.78, 9.35], [0.0, 3.85, 10.46], [1.93, 5.78, 10.46], [1.93, 3.85, 11.58], [0.0, 5.78, 13.47], [1.93, 3.85, 16.71], [7.7, 5.78, 18.6], [7.7, 3.85, 19.66], [1.93, 5.78, 19.66], [1.93, 3.85, 20.72], [0.0, 5.77, 22.61], [5.78, 7.7, 7.43], [3.85, 1.92, 9.35], [3.85, 7.7, 10.46], [5.78, 1.92, 10.46], [5.78, 0.0, 11.58], [3.85, 1.93, 13.47], [5.78, 0.0, 16.71], [3.85, 1.93, 18.6], [3.85, 0.0, 19.66], [5.78, 1.93, 19.66], [5.78, 0.0, 20.72], [3.85, 1.93, 22.61], [5.78, 3.85, 7.43], [3.85, 5.78, 9.35], [3.85, 3.85, 10.46], [5.78, 5.78, 10.46], [5.78, 3.85, 11.58], [3.85, 5.78, 13.47], [5.78, 3.85, 16.71], [3.85, 5.78, 18.6], [3.85, 3.85, 19.66], [5.78, 5.78, 19.66], [5.78, 3.85, 20.72], [3.86, 5.79, 22.61], [1.92, 0.36, 35.77], [1.15, 5.76, 34.82], [1.15, 1.9, 32.81], [0.37, 7.3, 31.84], [7.31, 1.13, 29.93], [6.54, 6.53, 28.96], [6.54, 6.53, 26.13], [2.69, 2.68, 27.22], [3.46, 4.98, 35.77], [2.69, 2.67, 34.82], [2.69, 6.53, 32.81], [1.92, 4.22, 31.84], [1.14, 5.76, 29.93], [0.37, 3.45, 28.96], [5.0, 1.91, 26.13], [1.15, 5.76, 27.22], [6.54, 6.53, 35.77], [5.77, 4.22, 34.82], [5.77, 0.36, 32.81], [5.0, 5.76, 31.84], [4.23, 7.3, 29.93], [3.46, 4.99, 28.96], [0.37, 3.45, 26.13], [7.31, 1.14, 27.22], [0.37, 3.44, 35.77], [7.31, 1.13, 34.82], [7.31, 4.99, 32.81], [6.54, 2.68, 31.84], [5.77, 4.22, 29.93], [5.0, 1.9, 28.96], [3.46, 4.99, 26.13], [5.77, 4.22, 27.22], [5.0, 1.9, 35.77], [4.23, 7.3, 34.82], [4.23, 3.45, 32.81], [3.46, 1.13, 31.84], [2.69, 2.68, 29.93], [1.92, 0.36, 28.96], [1.92, 0.37, 26.13], [4.23, 7.3, 27.22]], "relaxed_positions_A": [[1.93, 7.7, 7.43], [0.0, 1.92, 9.35], [0.0, 7.7, 10.46], [1.93, 1.92, 10.46], [1.93, 0.0, 11.58], [0.0, 1.93, 13.47], [1.93, 0.0, 16.71], [7.7, 1.93, 18.58], [7.71, 7.7, 19.67], [1.92, 1.93, 19.67], [1.93, 0.0, 20.76], [7.64, 1.87, 22.66], [1.93, 3.85, 7.43], [0.0, 5.78, 9.35], [0.0, 3.85, 10.46], [1.93, 5.78, 10.46], [1.93, 3.85, 11.58], [0.0, 5.78, 13.47], [1.93, 3.85, 16.71], [7.71, 5.78, 18.59], [7.7, 3.85, 19.67], [1.93, 5.78, 19.67], [1.93, 3.85, 20.76], [0.06, 5.72, 22.65], [5.78, 7.7, 7.43], [3.85, 1.92, 9.35], [3.85, 7.7, 10.46], [5.78, 1.92, 10.46], [5.78, 0.0, 11.58], [3.85, 1.93, 13.47], [5.78, 0.0, 16.71], [3.85, 1.93, 18.59], [3.85, 0.0, 19.67], [5.78, 1.93, 19.67], [5.78, 0.0, 20.76], [3.79, 1.98, 22.64], [5.78, 3.85, 7.43], [3.85, 5.78, 9.35], [3.85, 3.85, 10.46], [5.78, 5.78, 10.46], [5.78, 3.85, 11.58], [3.85, 5.78, 13.47], [5.78, 3.85, 16.71], [3.85, 5.78, 18.59], [3.85, 3.86, 19.67], [5.78, 5.78, 19.67], [5.78, 3.85, 20.76], [3.91, 5.84, 22.64], [1.91, 0.35, 35.77], [1.15, 5.75, 34.82], [1.15, 1.9, 32.82], [0.37, 7.29, 31.84], [7.31, 1.13, 29.93], [6.54, 6.52, 28.95], [6.53, 6.53, 26.13], [2.68, 2.66, 27.23], [3.46, 4.98, 35.77], [2.69, 2.67, 34.82], [2.69, 6.52, 32.82], [1.91, 4.21, 31.84], [1.14, 5.75, 29.93], [0.37, 3.44, 28.95], [5.01, 1.9, 26.15], [1.15, 5.76, 27.23], [6.54, 6.52, 35.77], [5.77, 4.21, 34.82], [5.77, 0.36, 32.82], [5.0, 5.75, 31.84], [4.23, 7.29, 29.93], [3.45, 4.98, 28.96], [0.38, 3.45, 26.13], [7.31, 1.12, 27.23], [0.37, 3.44, 35.77], [7.31, 1.13, 34.82], [7.31, 4.98, 32.82], [6.54, 2.67, 31.84], [5.77, 4.21, 29.93], [5.0, 1.9, 28.96], [3.45, 4.97, 26.16], [5.77, 4.21, 27.22], [5.0, 1.89, 35.77], [4.23, 7.29, 34.82], [4.23, 3.44, 32.82], [3.46, 1.13, 31.84], [2.69, 2.67, 29.93], [1.91, 0.36, 28.94], [1.92, 0.36, 26.09], [4.22, 7.3, 27.23]], "largest_force_eV_per_A": 0.02}, "notes_on_the_results": {"warnings": ["In the slab of TmOI, the elements' potentials have shifted from the bulk's by amounts that differ by 0.25 eV, and their mean places its edges.", "TaAs has few states at its Fermi level, which its faces, strain or doping can therefore move, and it's calculated without spin–orbit coupling.", "The joined cell has rearranged, moving an atom of Ta in TaAs by 2.1 Å, and another search could end elsewhere.", "Alone, the slab of TaAs has rearranged, moving an atom of Ta by 2.1 Å, much as in the joined cell. Its bare levels are that slab's, and the work is measured against it.", "The 4f electrons of Tm are held in the core, as for a trivalent atom. The earlier builds, which ran the first relaxations and any first HSE06 run, had pslibrary's PAW files with an added f projector that was set by agreement with VASP.", "The new slab is one more start, and not a search of the face's reconstructions, and the second joined cell is one more placing. A lower joined cell would have a higher work, and could have another line-up and dipole. The comparison with measurements had each search's own bare slabs and joined cell, so it doesn't test a work that is found this way."], "why_null": "Values of lattice_lengths_A and fit that aren't known to be sound are left out."}, "run_times": ["structure search with the learned potential PET-MAD and D3 (88 atoms): 135 s on 16 vCPUs (AMD EPYC).", "r²SCAN+rVV10 potentials and edges of a bulk crystal in our DFT code (6 atoms): 6 s on 16 vCPUs (AMD EPYC).", "HSE06 band edges of a bulk crystal in our DFT code (6 atoms): 29 s on 16 vCPUs (AMD EPYC).", "r²SCAN+rVV10 relaxation of a slab in our DFT code, 3 runs (40 to 88 atoms): 53 to 299 s each on 16 vCPUs (AMD EPYC, Intel Xeon).", "r²SCAN+rVV10 single point of a slab in our DFT code (88 atoms): 411 s on 60 vCPUs (Intel Xeon).", "r²SCAN+rVV10 single point of a slab in our DFT code, 2 runs (40 to 48 atoms): 118 to 120 s each on 16 vCPUs (AMD EPYC).", "r²SCAN+rVV10 single point of a slab in our DFT code, 2 runs (88 atoms): 306 to 314 s each on 32 vCPUs (AMD EPYC).", "r²SCAN+rVV10 single point of a slab in our DFT code, 3 runs (40 to 48 atoms): 92 to 162 s each on 16 vCPUs (AMD EPYC, Intel Xeon).", "potentials and band edges of a bulk crystal in our DFT code, in r²SCAN+rVV10 (6 atoms): 6 s on 16 vCPUs (Intel Xeon).", "r²SCAN+rVV10 relaxation of a slab in our DFT code (40 atoms): 85 s on 8 vCPUs (AMD EPYC).", "search of a film's placings with the learned potential PET-MAD and D3 (88 atoms): 60 s on 16 vCPUs (AMD EPYC).", "r²SCAN+rVV10 relaxation of a slab in our DFT code (88 atoms): 156 s on 16 vCPUs (AMD EPYC).", "HSE06 band edges of TmOI, at listed points and over the zone, in our DFT code (6 atoms): 10 s on 16 vCPUs (AMD EPYC)."]}